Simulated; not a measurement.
{"material": "amorphous Si₅₉Al₂₇Y₁₄ oxynitride with 18% N", "family": "silicate, aluminate and oxynitride glasses", "design": {"Al": 27, "Mg": 0, "Sr": 0, "La": 0, "Y": 14, "Sc": 0, "Ta": 0, "Ti": 0, "nitrogen": 18}, "nominal_atomic_percent": {"Si": 22.29, "Al": 10.2, "Y": 5.29, "O": 51.02, "N": 11.2}, "method": "One small cell of this glass, which a learned potential quenched from the melt. r²SCAN in the DFT code relaxed the atoms without spin, in a cell whose volume the potential had set, and HSE06 was run on the result. A gap lies between a cell's highest filled and lowest empty levels at Γ, so tail and defect states count. The formation energy is from the elements' crystals and O₂ and N₂ molecules, with no correction. The quench is many orders of magnitude faster than any real melt's, and the glass has no hydrogen or pores, so a deposited film may be denser or lighter. This composition may crystallise, unmix or lose nitrogen when it is really melted.", "check_against_measurements": "None of these values has been checked against measurements.", "atoms_in_the_cell": {"Al": 9, "N": 9, "O": 42, "Si": 18, "Y": 4}, "shows_crystalline_order": false, "formation_energy_ev_per_atom": -2.72, "r2scan_gap_ev": 4.15, "hse06_gap_ev": 5.146, "relaxation": {"converged": true, "steps": 7, "energy_change_ev": -0.103, "largest_force_left_ev_per_angstrom": 0.046}, "structure_from_the_learned_potential": {"cubic_cell_side_angstrom": 10.175, "positions_angstrom": {"Al": [[3.748, 2.701, 5.291], [7.223, 7.172, 3.311], [3.605, 5.475, 7.265], [1.439, 7.75, 6.229], [7.943, 9.932, 2.994], [3.808, 1.596, 10.162], [1.186, 0.617, 1.547], [7.047, 7.664, 9.887], [9.204, 7.419, 8.301]], "N": [[8.613, 2.124, 6.423], [3.966, 9.455, 3.771], [6.198, 9.268, 10.129], [0.913, 8.129, 4.479], [9.454, 3.356, 8.768], [5.316, 5.953, 6.752], [1.584, 0.692, 3.341], [5.541, 8.845, 6.239], [8.026, 1.033, 9.22]], "O": [[8.255, 8.334, 2.253], [5.558, 1.719, 0.083], [0.321, 6.893, 2.054], [0.831, 0.389, 5.773], [8.049, 9.721, 6.757], [2.879, 7.013, 2.958], [3.648, 10.128, 9.258], [6.633, 3.758, 1.94], [0.321, 8.178, 7.473], [3.782, 0.963, 6.003], [7.301, 7.495, 8.05], [9.411, 0.162, 3.788], [3.127, 4.012, 6.404], [7.993, 5.688, 3.155], [2.014, 3.165, 4.653], [7.332, 0.826, 1.762], [5.548, 7.39, 2.988], [6.85, 0.24, 4.362], [3.925, 8.398, 1.092], [7.658, 8.021, 4.763], [5.544, 3.452, 5.443], [1.255, 4.435, 0.069], [0.428, 9.305, 1.152], [5.86, 3.662, 8.106], [9.69, 5.858, 8.783], [3.693, 3.386, 0.652], [8.631, 3.148, 3.328], [8.864, 7.882, 10.054], [2.108, 6.103, 6.432], [4.689, 7.761, 8.633], [0.226, 1.754, 0.663], [6.464, 6.186, 0.301], [4.211, 1.979, 3.627], [3.038, 0.862, 1.438], [3.417, 5.063, 8.938], [2.899, 8.783, 6.418], [2.588, 2.34, 8.945], [1.176, 5.468, 4.184], [10.173, 0.824, 8.258], [7.804, 4.666, 6.666], [0.22, 4.101, 6.223], [9.014, 4.557, 0.974]], "Si": [[9.544, 1.805, 9.496], [1.31, 6.877, 3.389], [8.581, 0.848, 7.519], [7.047, 9.267, 5.551], [1.683, 4.61, 5.524], [6.156, 4.411, 6.721], [3.267, 0.737, 3.11], [4.091, 9.526, 5.553], [6.794, 0.665, 0.185], [0.697, 9.786, 4.345], [8.127, 4.35, 2.31], [2.631, 3.851, 9.674], [4.572, 8.897, 9.845], [9.888, 4.642, 9.781], [5.738, 7.483, 7.359], [4.119, 8.037, 2.695], [9.637, 8.061, 1.331], [9.017, 3.624, 7.091]], "Y": [[10.166, 2.268, 4.635], [2.089, 0.439, 7.607], [6.461, 2.382, 3.657], [5.658, 4.277, 10.156]]}}, "structure_relaxed_by_dft": {"cubic_cell_side_angstrom": 10.175, "positions_angstrom": {"Al": [[3.763, 2.719, 5.281], [7.228, 7.145, 3.341], [3.611, 5.482, 7.295], [1.438, 7.75, 6.235], [7.969, 9.949, 2.941], [3.796, 1.599, 0.0], [1.161, 0.636, 1.566], [7.059, 7.667, 9.935], [9.191, 7.415, 8.298]], "N": [[8.61, 2.136, 6.391], [3.943, 9.462, 3.767], [6.189, 9.268, 10.124], [0.936, 8.131, 4.485], [9.427, 3.339, 8.753], [5.321, 5.955, 6.774], [1.567, 0.717, 3.36], [5.541, 8.845, 6.224], [8.01, 1.025, 9.177]], "O": [[8.245, 8.318, 2.262], [5.544, 1.724, 0.084], [0.338, 6.886, 2.067], [0.821, 0.386, 5.79], [8.055, 9.719, 6.709], [2.9, 7.009, 2.97], [3.636, 10.131, 9.267], [6.633, 3.752, 1.953], [0.313, 8.169, 7.473], [3.778, 0.968, 5.988], [7.29, 7.513, 8.075], [9.406, 0.147, 3.802], [3.138, 4.015, 6.424], [8.004, 5.661, 3.171], [2.029, 3.165, 4.667], [7.373, 0.836, 1.71], [5.562, 7.419, 3.002], [6.848, 0.191, 4.302], [3.925, 8.391, 1.089], [7.679, 7.954, 4.816], [5.556, 3.463, 5.453], [1.238, 4.452, 0.039], [0.405, 9.315, 1.208], [5.904, 3.668, 8.121], [9.665, 5.841, 8.746], [3.655, 3.36, 0.683], [8.641, 3.142, 3.303], [8.881, 7.872, 10.068], [2.107, 6.104, 6.461], [4.657, 7.765, 8.622], [0.216, 1.754, 0.634], [6.467, 6.197, 0.323], [4.211, 1.997, 3.614], [3.016, 0.849, 1.448], [3.458, 5.03, 8.964], [2.894, 8.803, 6.424], [2.573, 2.346, 8.946], [1.212, 5.463, 4.197], [10.16, 0.828, 8.224], [7.818, 4.677, 6.642], [0.242, 4.087, 6.239], [8.993, 4.574, 0.948]], "Si": [[9.532, 1.783, 9.466], [1.332, 6.874, 3.402], [8.575, 0.854, 7.474], [7.051, 9.243, 5.515], [1.704, 4.605, 5.553], [6.178, 4.422, 6.743], [3.256, 0.752, 3.114], [4.09, 9.534, 5.545], [6.781, 0.668, 0.152], [0.691, 9.788, 4.363], [8.127, 4.341, 2.295], [2.627, 3.85, 9.7], [4.563, 8.897, 9.84], [9.866, 4.631, 9.753], [5.732, 7.491, 7.37], [4.127, 8.042, 2.69], [9.638, 8.051, 1.353], [9.018, 3.631, 7.08]], "Y": [[0.005, 2.287, 4.613], [2.091, 0.475, 7.583], [6.479, 2.397, 3.677], [5.631, 4.298, 10.165]]}}, "run_times": ["a learned potential's quench at 7 K/ps in LAMMPS, 4 melts to a run, 4 runs (400 to 402 atoms): 4,199 to 4,332 s each on 4 vCPUs (AMD EPYC).", "a learned potential's quench of 6 small cells in LAMMPS (82 atoms): 236 s on 4 vCPUs (AMD EPYC).", "r²SCAN relaxation, 6 runs (82 atoms): 40 to 73 s each on 16 vCPUs (AMD EPYC, Intel Xeon).", "r²SCAN single point, 6 runs (82 atoms): 6 to 14 s each on 16 vCPUs (AMD EPYC, Intel Xeon).", "HSE06 single point, 6 runs (82 atoms): 13 to 26 s each on 16 vCPUs (AMD EPYC, Intel Xeon)."]}